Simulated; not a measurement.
{"formula": "LaMgRhIn3", "space_group": "Pmma", "property": "plasma frequency and Fermi velocity", "method": {"name": "r²SCAN", "program": "The DFT code and BoltzTraP2 26.3.1", "known_error": "In our tests on 28 metals, its plasma frequencies missed the measured ones by 13% in the median and were mostly too high, most of all in the magnets Fe and FeSn, at 1.7 and 2.6 times the measured."}, "notes": ["BoltzTraP2 interpolated the bands from 858 irreducible k-points. The sums over the Fermi surface are at 300 K, without spin–orbit coupling. The plasma frequency is Drude's, unscreened. All electrons are taken to have one mean free path λ, which isn't calculated. Correlations that make electrons heavier are left out."], "values": {"plasma_frequency_eV": 3.51, "rms_fermi_velocity_1e5_m_per_s": 4.96, "resistivity_times_mean_free_path_1e-16_ohm_m2": 21.6, "lowest_plasma_frequency_eV": 3.4, "highest_plasma_frequency_eV": 3.69, "resistivity_times_mean_free_path_along_best_axis_1e-16_ohm_m2": 20.4, "resistivity_times_mean_free_path_along_worst_axis_1e-16_ohm_m2": 22.5}, "structure": {"cell": {"a": 8.363, "b": 4.401, "c": 7.446}, "sites": [["La", "2e", 0.25, 0, 0.3962], ["Mg", "2a", 0, 0, 0], ["Rh", "2e", 0.25, 0, 0.7934], ["In", "2f", 0.25, 0.5, 0.0518], ["In", "4j", 0.0583, 0.5, 0.6974]], "relaxed_in": "r²SCAN", "starting_structure": "a guess, made by putting other elements into another crystal's structure, and relaxing or resizing it with learned potentials"}, "ground_state": {"method": "r²SCAN", "program": "dft", "energy_above_hull_meV_per_atom": 0, "magnetic_order": "none"}, "notes_on_the_results": {"notes": ["The plasma frequency is 3.69 eV along b, 3.43 along a and 3.40 along c, with a root mean square of 3.51. On their own k-mesh, these sums have 0.44 states per eV and atom at the Fermi level.", "The resistivity times λ is 20.4 × 10⁻¹⁶ Ω m² along b, 22.1 along a and 22.5 along c, with a harmonic mean of 21.6."]}, "run_times": {"this_property": ["r²SCAN single point with band energies, 7 runs (12 atoms, 168 k-points): from 13 s (bands at 60 k-points) to 32 s (bands at 858 k-points) on 16 vCPUs (AMD EPYC), summing to 2.7 min.", "BoltzTraP2, band interpolation and Boltzmann transport, 4 runs (12 atoms, 6 bands): from 4 s (60 irreducible k-points) to 8 s (858 irreducible k-points) on 4 vCPUs (AMD EPYC), summing to 22 s.", "Together these used 44 vCPU-minutes."]}}